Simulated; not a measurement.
{"material": "Fm-3m CoSi₂(110) on P-4m2 HgCdTe₂(112) [zincblende (110)]", "family": "metals on semiconductors and insulators", "design": {"substrate": "HgCdTe2", "film": "CoSi2", "fit": 1}, "method": "One abrupt interface between two stoichiometric slabs in vacuum, at 0 K, with the film strained to the substrate. Indices are on the axes of each space group's standard setting. Each crystal was relaxed beforehand in r²SCAN+rVV10 in VASP. The learned potential PET-MAD ranked its faces and endings, and with D3 chose the arrangement, and but for magnetic metals and some other magnets set the film's thinning and inner displacements and each slab's far face, which DFT holds as they are. r²SCAN+rVV10 in our DFT code (PAW, 480 eV, dipole correction) relaxed up to 6 Å on each side of the interface, and the same atoms of each slab alone, for up to three pairs of endings. The values are those of the pair with the highest work of separation less the cost of its two cuts, which is the potential's less what the bare slabs gain in DFT. Band edges are those of the unstrained bulk crystals in HSE06, plus any spin–orbit shift from r²SCAN in VASP, lined up by the atoms' potentials in each slab's middle, and followed to the interface along any field there.", "check_against_measurements": {"summary": "The barriers were compared with published measurements on 249 pairs, whatever face was measured and with a pair's two barriers related by its measured gap, and were 0.45 eV off for electrons and 0.53 for holes (root mean square), with the largest misses on wide gaps. Their differences between two substrates under one metal beat predicting none, though for electrons only narrowly without the gaps of over 5 eV, but those between two metals on one substrate didn't: they were 0.44 eV off against 0.38, though 70% of those measured at 0.2 eV or more had the right sign. The works were compared with those of 62 pairs, mostly from liquid drops on ceramics or glass and then raised by 28% (the median by which the solid metals' calculated surface energies exceed their liquids' measured surface tensions), and were 0.76 J/m² too high on average, most of all on nitrides, SiC and diamond, and their differences were worse than predicting none (1.04 against 0.54 J/m²). The dipole is unchecked. Where two metals' barriers were calculated to differ by 0.65 eV or more, the measured difference was typically a third of that, so a ranking of metals is the calculation's, and may not hold in real contacts. The 25 electron barriers that were calculated at 0.6 eV or less, with 1.5 eV or more for holes, were 0.5 eV too low on average. About a fifth of the library was added after this comparison: most of its magnets, ordered alloys and semimetals, every crystal of over 24 atoms, and those with Pr, Nd or a noble gas. Eleven electron barriers with those metals, seven of them Cr's, were then 0.77 eV off, or 0.43 without Cr on BN, which was 2.2 eV too low. Three more were stopped unfinished.", "properties": {"electron barrier": {"bar": "missed, with an error in a change of substrate of 0.63 eV, against a bar of 0.40 and 1.31 for predicting no change", "least_change_taken_as_resolved": "0.65 eV"}, "hole barrier": {"bar": "missed, with an error in a change of substrate of 0.80 eV, against a bar of 0.40 and 1.71 for predicting no change", "least_change_taken_as_resolved": "0.8 eV"}}, "failed": {"a barrier's change between two metals on one substrate": "an error of 0.44 eV, against a bar of 0.40 and 0.38 for predicting no change", "work of separation": "an error in a change of 1.04 J/m², against a bar of 0.45 and 0.54 for predicting no change"}}, "known_limit": "Against measurements of liquid metals on crystals with a gap, this method's works of separation did worse than predicting no change. They are those of ideal, clean faces, and can be many times the measured ones, above all on diamond, SiC and nitrides.", "warnings": ["Spin–orbit coupling may close or invert HgCdTe₂'s gap, which these edges don't allow for, so they may be out by a few tenths of an eV.", "HgCdTe₂ is a small ordered cell, which stands for a crystal whose mixed atoms are usually disordered. Its gap and band edges may differ from a random one's by a few tenths of an eV.", "Nothing tests how far the two crystals would react in time, or whether this interface could be grown. Other faces, endings or oxygen contents can give very different values."], "caution": "Some of these results are doubtful; see the notes after them.", "substrate": {"formula": "HgCdTe2", "space_group": "P-4m2", "lattice_lengths_A": [4.609, 4.609, 6.555], "face": "(112)", "cells_in_the_ending": 1, "outer_planes_before_relaxing": "HgCdTe₂, HgCdTe₂ at 2.3 Å", "on_the_relaxed_bare_face": "each element's outermost atom lies at a depth of 0.0 Å for Te, 0.8 Å for Hg and 0.9 Å for Cd", "hse06_gap_eV": 0.43, "r2scan_rvv10_gap_without_spin_orbit_coupling_eV": 0.29, "spin_orbit_coupling_included": true, "bare_ionisation_energy_eV": 5.16, "bare_electron_affinity_eV": 4.72}, "film": {"formula": "CoSi2", "space_group": "Fm-3m", "lattice_lengths_A": [5.308, 5.308, 5.308], "face": "(110)", "cells_in_the_ending": 1, "outer_planes_before_relaxing": "CoSi₂, CoSi₂ at 1.9 Å", "on_the_relaxed_bare_face": "each element's outermost atom lies at a depth of 0.0 Å for Co and 0.1 Å for Si", "note": "The lattice lengths are the unstrained crystal's, and the bare levels the strained film's.", "bare_work_function_eV": 5.01}, "fit": "3 cells of CoSi₂(110) on 1 of HgCdTe₂(112), with [1-1-2] along [1-10], in 60.3 Å² and 103 atoms; the film is strained by +0.5% and +0.3% in the plane and −0.3% along its normal", "values": {"electron_barrier_eV": -0.19, "hole_barrier_eV": 0.62, "work_of_separation_J_per_m2": 1.18, "shortest_distance_across_A": 2.44, "interface_dipole_eV": 0.47}, "standard_errors": {"electron_barrier_eV": 0.2, "hole_barrier_eV": 0.2, "interface_dipole_eV": 0.2}, "definitions": {"electron_barrier_eV": "The substrate's conduction edge less the Fermi level.", "hole_barrier_eV": "The Fermi level less the substrate's valence edge.", "work_of_separation_J_per_m2": "The energy to part the interface into two relaxed slabs, with the film still strained.", "shortest_distance_across_A": "The shortest distance between an atom of the substrate and one of the film.", "interface_dipole_eV": "How far joining raises the film's levels against the substrate's, from where a common vacuum level puts them.", "standard_errors": "Rough allowances for tied endings, a field in a slab, charge in r²SCAN's bands or a semimetal's gap on the k-mesh. They aren't statistical, and leave out the method's own error."}, "search": ["the learned potential PET-MAD, with D3's dispersion, relaxed 32 placings, and has a work of separation of 1.17 J/m² for this one", "HgCdTe₂ ends, before relaxing and in one cell of its face, in HgCdTe₂, HgCdTe₂ at 2.3 Å", "CoSi₂ ends, before relaxing and in one cell of its face, in CoSi₂, CoSi₂ at 1.9 Å", "HgCdTe₂'s indices are on its ordered cell's axes, and its (112) is the (110) face of its parent zincblende"], "other_endings": [], "bonding": "shortest distance across 2.44 Å (Co–Hg, the film's atom first); contacts within 1.17 times their covalent radii and 0.7 Å of both atoms' shortest: Co–Hg 1.7 per nm² at 2.44 Å, Co–Te 3.3 per nm² at 2.58 Å, Si–Te 5.0 per nm² at 2.64–2.78 Å, Si–Cd 6.6 per nm² at 2.81–2.87 Å, Co–Cd 3.3 per nm² at 2.87–2.91 Å", "structure": {"cell_A": [[6.518, 0.0, 0.0], [0.0, 9.244, 0.0], [0.0, 0.0, 48.0]], "symbols": "Te Hg Cd Te Te Hg Cd Te Te Hg Cd Te Te Hg Cd Te Te Hg Cd Te Te Hg Cd Te Te Hg Cd Te Te Hg Cd Te Te Hg Cd Te Te Hg Cd Te Co Si Si Co Si Si Co Si Si Co Si Si Co Si Si Co Si Si Co Si Si Co Si Si Co Si Si Co Si Si Co Si Si Co Si Si Co Si Si Co Si Si Co Si Si Co Si Si Co Si Si Co Si Si Co Si Si Co Si Si Co Si Si", "substrate_atoms": 40, "positions_from_the_learned_potential_A": [[4.77, 6.88, 6.81], [6.07, 9.22, 7.63], [6.08, 4.57, 7.65], [4.72, 2.28, 6.85], [1.7, 4.58, 9.41], [3.41, 6.88, 9.25], [3.31, 2.25, 9.29], [1.68, 9.18, 9.4], [4.89, 2.23, 11.67], [0.0, 4.54, 11.68], [0.0, 9.17, 11.68], [4.89, 6.86, 11.68], [1.63, 9.17, 13.98], [3.26, 2.25, 13.99], [3.26, 6.87, 13.99], [1.63, 4.56, 13.99], [4.89, 6.88, 16.29], [0.0, 9.19, 16.3], [0.0, 4.57, 16.3], [4.89, 2.26, 16.3], [1.63, 4.58, 18.6], [3.26, 6.89, 18.61], [3.26, 2.27, 18.61], [1.63, 9.21, 18.61], [4.89, 2.28, 20.91], [0.0, 4.6, 20.92], [0.0, 9.22, 20.92], [4.89, 6.91, 20.92], [1.63, 9.23, 23.23], [3.26, 2.3, 23.23], [3.26, 6.92, 23.23], [1.63, 4.61, 23.24], [5.23, 6.94, 25.16], [0.09, 0.23, 25.56], [0.01, 4.45, 25.55], [4.77, 2.3, 25.73], [1.79, 4.8, 27.77], [4.41, 6.74, 27.69], [4.43, 2.18, 28.53], [1.37, 8.88, 28.09], [0.1, 0.6, 41.19], [2.22, 1.41, 41.13], [4.5, 9.03, 41.13], [3.36, 0.6, 39.34], [3.37, 7.53, 39.36], [1.19, 9.07, 39.36], [0.1, 0.6, 37.5], [2.27, 1.37, 37.47], [4.46, 9.07, 37.47], [3.37, 0.6, 35.62], [3.36, 7.54, 35.62], [1.2, 9.07, 35.62], [0.09, 0.57, 33.75], [2.26, 1.39, 33.78], [4.44, 9.07, 33.77], [3.3, 0.6, 31.9], [3.37, 7.55, 31.93], [1.14, 9.08, 31.88], [0.0, 0.68, 29.97], [2.22, 1.37, 30.08], [4.45, 9.04, 30.13], [2.28, 3.68, 41.19], [4.4, 4.49, 41.13], [0.16, 2.87, 41.13], [5.53, 3.68, 39.34], [5.54, 1.37, 39.36], [3.36, 2.91, 39.36], [2.28, 3.68, 37.5], [4.44, 4.46, 37.47], [0.11, 2.9, 37.47], [5.54, 3.68, 35.62], [5.53, 1.38, 35.62], [3.37, 2.91, 35.62], [2.29, 3.7, 33.75], [4.45, 4.47, 33.79], [0.14, 2.88, 33.8], [5.6, 3.68, 31.97], [5.52, 1.37, 31.9], [3.39, 2.92, 31.91], [2.36, 3.58, 29.95], [4.51, 4.48, 30.14], [0.14, 2.93, 30.1], [4.45, 6.76, 41.19], [0.05, 7.57, 41.13], [2.33, 5.95, 41.13], [1.19, 6.76, 39.34], [1.19, 4.45, 39.36], [5.53, 5.99, 39.36], [4.45, 6.76, 37.5], [0.1, 7.54, 37.47], [2.28, 5.98, 37.47], [1.19, 6.76, 35.62], [1.19, 4.46, 35.62], [5.54, 5.99, 35.62], [4.45, 6.77, 33.79], [0.11, 7.52, 33.75], [2.28, 6.0, 33.75], [1.2, 6.76, 31.79], [1.24, 4.44, 31.86], [5.55, 5.97, 31.95], [4.47, 6.76, 30.12], [0.02, 7.6, 30.09], [2.38, 5.92, 30.09]], "relaxed_positions_A": [[4.77, 6.88, 6.81], [6.07, 9.22, 7.63], [6.08, 4.57, 7.65], [4.72, 2.28, 6.85], [1.7, 4.58, 9.41], [3.41, 6.88, 9.25], [3.31, 2.25, 9.29], [1.68, 9.18, 9.4], [4.89, 2.23, 11.67], [0.0, 4.54, 11.68], [0.0, 9.17, 11.68], [4.89, 6.86, 11.68], [1.63, 9.17, 13.98], [3.26, 2.25, 13.99], [3.26, 6.87, 13.99], [1.63, 4.56, 13.99], [4.89, 6.88, 16.29], [0.0, 9.19, 16.3], [0.0, 4.57, 16.3], [4.89, 2.26, 16.3], [1.63, 4.58, 18.6], [3.26, 6.89, 18.61], [3.26, 2.27, 18.61], [1.63, 9.21, 18.61], [4.89, 2.28, 20.91], [0.0, 4.6, 20.92], [0.0, 9.22, 20.92], [4.89, 6.91, 20.92], [1.63, 9.23, 23.23], [3.26, 2.3, 23.23], [3.26, 6.92, 23.23], [1.63, 4.61, 23.24], [5.22, 7.04, 25.17], [0.11, 0.35, 25.6], [-0.07, 4.52, 25.54], [4.71, 2.35, 25.72], [1.69, 4.78, 27.81], [4.3, 6.76, 27.68], [4.46, 2.16, 28.55], [1.41, 8.89, 28.04], [0.13, 0.59, 41.22], [2.25, 1.41, 41.16], [4.53, 9.03, 41.16], [3.39, 0.59, 39.37], [3.39, 7.53, 39.39], [1.21, 9.07, 39.39], [0.13, 0.59, 37.53], [2.3, 1.37, 37.5], [4.48, 9.06, 37.5], [3.39, 0.59, 35.66], [3.39, 7.53, 35.66], [1.22, 9.06, 35.66], [0.12, 0.58, 33.77], [2.29, 1.37, 33.79], [4.47, 9.07, 33.78], [3.33, 0.57, 31.9], [3.41, 7.52, 31.94], [1.15, 9.09, 31.86], [0.01, 0.67, 29.95], [2.25, 1.35, 30.07], [4.47, 9.0, 30.12], [2.3, 3.67, 41.22], [4.42, 4.49, 41.16], [0.18, 2.86, 41.16], [5.56, 3.67, 39.37], [5.56, 1.36, 39.39], [3.39, 2.9, 39.39], [2.3, 3.67, 37.53], [4.47, 4.45, 37.5], [0.14, 2.9, 37.5], [5.56, 3.67, 35.66], [5.56, 1.37, 35.66], [3.39, 2.9, 35.66], [2.32, 3.69, 33.78], [4.48, 4.45, 33.79], [0.16, 2.89, 33.8], [5.63, 3.69, 31.94], [5.54, 1.36, 31.92], [3.42, 2.91, 31.93], [2.41, 3.57, 29.97], [4.51, 4.49, 30.14], [0.19, 2.91, 30.11], [4.48, 6.76, 41.22], [0.08, 7.57, 41.16], [2.36, 5.95, 41.16], [1.21, 6.75, 39.37], [1.22, 4.44, 39.39], [5.56, 5.98, 39.39], [4.47, 6.75, 37.53], [0.12, 7.53, 37.5], [2.31, 5.98, 37.5], [1.22, 6.76, 35.66], [1.21, 4.45, 35.66], [5.57, 5.98, 35.66], [4.48, 6.76, 33.81], [0.15, 7.52, 33.75], [2.29, 6.0, 33.76], [1.23, 6.76, 31.8], [1.29, 4.43, 31.87], [5.57, 5.99, 31.96], [4.49, 6.74, 30.11], [0.05, 7.57, 30.08], [2.4, 5.92, 30.08]], "largest_force_eV_per_A": 0.036}, "notes_on_the_results": {"warnings": ["The Fermi level has reached r²SCAN's own conduction band, whose carriers hold it back, so the barriers are less sure. The edges are read just behind the relaxed atoms.", "A negative barrier's size isn't reliable, since the edges were corrected after the charge had settled, and the k-mesh misses the band's extremum. It means that there is little or no barrier, and that the other is about the gap.", "The joined cell has rearranged, moving an atom of Cd in HgCdTe₂ by 1.4 Å, and another search could end elsewhere.", "The crystals have begun to react or mix, and the values include that. These atoms have lost at least half of their shortest bonds to their own crystal, and are bonded to the other: 1 Cd of HgCdTe₂ (from Te to Si)."]}, "run_times": ["structure search with the learned potential PET-MAD and D3 (103 atoms): 253 s on 16 vCPUs (AMD EPYC).", "r²SCAN+rVV10 potentials and edges of a bulk crystal in our DFT code (4 atoms): 4 s on 16 vCPUs (AMD EPYC).", "HSE06 band edges of a bulk crystal in our DFT code (4 atoms): 8 s on 16 vCPUs (AMD EPYC).", "r²SCAN+rVV10 relaxation of a slab in our DFT code, 3 runs (40 to 103 atoms): 48 to 356 s each on 16 vCPUs (AMD EPYC).", "r²SCAN+rVV10 single point of a slab in our DFT code, 3 runs (40 to 103 atoms): 62 to 357 s each on 16 vCPUs (AMD EPYC)."]}